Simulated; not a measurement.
{"formula": "Ba2AcSbO6", "space_group": "R-3", "property": "Bader charges", "method": {"name": "r²SCAN, with Bader's analysis of the density", "program": "our DFT code", "known_error": "In our tests on over 100 crystals, our DFT code's and VASP's mean charges of an element differed by 0.01 e in the median, and by about 0.3 e at most, in perchlorates, where our DFT code's match a calculation with all the electrons."}, "notes": ["A Bader charge is not an oxidation state: in a salt it's usually smaller, and in an alloy it also counts how the atoms share the space.", "Our own script averages the atoms' charges, and gives any maximum of the density on a bond between two like atoms of a non-metal or metalloid to those atoms.", "The values leave out spin–orbit coupling.", "The remaining notes are on the crystal's structure and ground state.", "The gap in r²SCAN is typically 20 to 30% too narrow, by our tests.", "With spin–orbit coupling a gap in r²SCAN is usually too narrow, so it needn't be nearer the real one than the gap without."], "caution": "The crystal's structure or ground state is in some doubt; see the notes after the results.", "structure": {"cell": {"a": 6.241, "c": 14.925}, "sites": [["Ba", "6c", 0, 0, 0.2542], ["Ac", "3a", 0, 0, 0], ["Sb", "3b", 0, 0, 0.5], ["O", "18f", 0.0391, 0.4569, 0.244]], "relaxed_in": "r²SCAN", "starting_structure": "a guess, made by putting other elements into another crystal's structure, and relaxing or resizing it with learned potentials"}, "values": {"mean_charges_e": {"Ba": 1.58, "Ac": 2.23, "Sb": 3.02, "O": -1.4}, "mean_basin_volumes_Å3": {"Ba": 24.2, "Ac": 20.5, "Sb": 9.0, "O": 15.0}}, "ground_state": {"method": "r²SCAN", "program": "our DFT code", "energy_above_hull_meV_per_atom": 0, "magnetic_order": "none"}, "notes_on_the_results": {"notes": ["The remaining notes are on the crystal's structure and ground state.", "Learned potentials relaxed some other structures of this formula and put them higher, and DFT didn't calculate them, so one may still be lower."]}, "run_times": {"this_property": ["Our DFT code, r²SCAN single point with Bader charges (10 atoms, 6×6×6 k-mesh): 27 s on 4 vCPUs (Intel Xeon)."]}}